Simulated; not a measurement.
{"material": "amorphous Si₆₆Y₂₃La₁₁ oxide", "family": "silicate, aluminate and oxynitride glasses", "design": {"Al": 0, "Mg": 0, "Sr": 0, "La": 11, "Y": 23, "Sc": 0, "Ta": 0, "Ti": 0, "nitrogen": 0}, "nominal_atomic_percent": {"Si": 23.32, "Y": 8.13, "La": 3.89, "O": 64.66}, "method": "One small cell of this glass, which a learned potential quenched from the melt. r²SCAN in the DFT code relaxed the atoms without spin, in a cell whose volume the potential had set, and HSE06 was run on the result. A gap lies between a cell's highest filled and lowest empty levels at Γ, so tail and defect states count. The formation energy is from the elements' crystals and O₂ and N₂ molecules, with no correction. The quench is many orders of magnitude faster than any real melt's, and the glass has no hydrogen or pores, so a deposited film may be denser or lighter. This composition may crystallise or unmix when it is really melted.", "check_against_measurements": "None of these values has been checked against measurements.", "atoms_in_the_cell": {"La": 3, "O": 53, "Si": 19, "Y": 7}, "shows_crystalline_order": false, "formation_energy_ev_per_atom": -3.204, "r2scan_gap_ev": 4.597, "hse06_gap_ev": 5.745, "relaxation": {"converged": true, "steps": 10, "energy_change_ev": -0.119, "largest_force_left_ev_per_angstrom": 0.03}, "structure_from_the_learned_potential": {"cubic_cell_side_angstrom": 10.56, "positions_angstrom": {"La": [[9.828, 5.651, 4.816], [3.189, 1.708, 6.82], [10.068, 3.464, 8.659]], "O": [[1.933, 7.793, 6.399], [3.709, 4.365, 0.47], [9.508, 6.131, 9.028], [6.54, 6.67, 2.156], [0.508, 3.994, 3.936], [6.946, 2.926, 5.463], [6.304, 5.776, 4.589], [7.086, 3.974, 0.063], [2.275, 5.36, 5.942], [8.903, 7.473, 3.303], [7.488, 2.504, 8.015], [8.621, 2.241, 1.366], [2.11, 9.962, 0.961], [1.797, 5.444, 8.677], [7.727, 4.419, 2.675], [9.942, 10.382, 1.112], [1.562, 1.6, 4.606], [7.392, 9.196, 2.236], [9.489, 8.685, 8.722], [2.106, 9.666, 3.93], [1.329, 3.285, 7.29], [9.043, 7.297, 6.444], [9.435, 0.92, 8.196], [5.18, 8.885, 8.395], [1.948, 9.348, 8.6], [4.967, 1.167, 5.288], [1.236, 6.954, 4.007], [4.608, 1.087, 8.484], [6.458, 4.704, 7.526], [7.067, 0.679, 3.876], [0.488, 1.904, 2.363], [10.181, 10.106, 4.06], [3.764, 3.894, 7.659], [4.48, 10.12, 2.396], [6.109, 8.417, 4.868], [4.867, 10.11, 0.058], [9.536, 4.731, 0.645], [3.873, 7.156, 4.624], [2.802, 3.132, 2.748], [7.242, 7.305, 8.418], [7.404, 0.443, 6.393], [4.867, 6.353, 9.322], [1.028, 10.332, 6.331], [6.952, 0.164, 9.092], [4.991, 4.541, 2.75], [5.041, 2.267, 1.435], [8.967, 4.172, 6.61], [8.605, 7.271, 0.685], [0.15, 1.891, 10.293], [3.56, 7.911, 1.132], [0.632, 6.917, 0.599], [5.153, 6.871, 6.804], [3.479, 9.888, 6.475]], "Si": [[6.56, 1.375, 5.241], [4.106, 3.505, 1.82], [10.102, 1.445, 1.17], [7.866, 0.905, 7.942], [1.016, 0.034, 4.705], [5.324, 10.34, 9.058], [2.32, 4.607, 7.419], [6.36, 5.306, 3.011], [8.831, 7.395, 8.06], [7.836, 7.672, 2.051], [5.426, 6.989, 5.247], [5.649, 7.325, 8.281], [3.665, 9.518, 1.095], [2.112, 9.249, 7.028], [9.77, 6.313, 0.096], [7.436, 3.697, 6.829], [2.337, 6.807, 5.171], [1.354, 2.765, 3.396], [8.205, 3.853, 1.178]], "Y": [[5.365, 4.12, 9.286], [8.163, 9.315, 4.517], [2.861, 6.322, 10.415], [0.777, 8.729, 2.316], [0.177, 10.163, 9.515], [6.369, 0.584, 1.692], [4.285, 9.691, 4.46]]}}, "structure_relaxed_by_dft": {"cubic_cell_side_angstrom": 10.56, "positions_angstrom": {"La": [[9.798, 5.609, 4.779], [3.202, 1.703, 6.817], [10.096, 3.534, 8.643]], "O": [[1.964, 7.759, 6.511], [3.713, 4.341, 0.486], [9.484, 6.083, 9.095], [6.508, 6.681, 2.136], [0.537, 3.948, 3.939], [6.858, 2.944, 5.485], [6.297, 5.793, 4.585], [7.128, 4.028, 0.109], [2.371, 5.337, 6.007], [8.819, 7.448, 3.359], [7.361, 2.501, 8.03], [8.658, 2.281, 1.398], [2.121, 10.048, 0.923], [1.779, 5.406, 8.722], [7.734, 4.453, 2.715], [9.954, 10.412, 1.064], [1.586, 1.558, 4.589], [7.401, 9.203, 2.231], [9.544, 8.637, 8.701], [2.103, 9.631, 3.875], [1.342, 3.284, 7.28], [9.082, 7.127, 6.509], [9.375, 0.951, 8.128], [5.131, 8.846, 8.394], [1.953, 9.552, 8.562], [4.932, 1.154, 5.221], [1.223, 6.903, 4.115], [4.627, 1.055, 8.446], [6.502, 4.767, 7.547], [7.066, 0.719, 3.842], [0.564, 1.887, 2.3], [10.186, 10.114, 3.963], [3.778, 3.847, 7.749], [4.478, 10.132, 2.372], [6.125, 8.426, 4.872], [4.872, 10.115, 0.038], [9.576, 4.761, 0.751], [3.869, 7.186, 4.669], [2.847, 3.1, 2.77], [7.254, 7.345, 8.468], [7.343, 0.46, 6.368], [4.867, 6.328, 9.328], [0.955, 10.258, 6.262], [6.955, 0.107, 9.062], [4.998, 4.545, 2.751], [5.093, 2.285, 1.434], [8.949, 4.099, 6.598], [8.63, 7.299, 0.728], [0.116, 1.932, 10.252], [3.485, 7.944, 1.125], [0.651, 6.93, 0.606], [5.191, 6.861, 6.807], [3.444, 9.905, 6.411]], "Si": [[6.517, 1.391, 5.21], [4.125, 3.501, 1.83], [10.12, 1.472, 1.142], [7.805, 0.923, 7.916], [1.015, 10.559, 4.655], [5.323, 10.307, 9.03], [2.354, 4.579, 7.473], [6.352, 5.326, 3.013], [8.848, 7.341, 8.094], [7.813, 7.659, 2.072], [5.434, 7.007, 5.254], [5.661, 7.302, 8.293], [3.654, 9.546, 1.071], [2.088, 9.277, 7.009], [9.779, 6.316, 0.149], [7.405, 3.697, 6.841], [2.343, 6.791, 5.259], [1.385, 2.732, 3.394], [8.233, 3.885, 1.225]], "Y": [[5.427, 4.1, 9.291], [8.169, 9.354, 4.453], [2.866, 6.29, 10.448], [0.822, 8.799, 2.21], [0.113, 10.234, 9.436], [6.339, 0.573, 1.673], [4.284, 9.668, 4.443]]}}, "run_times": ["a learned potential's quench at 7 K/ps in LAMMPS, 4 melts to a run, 4 runs (399 atoms): 2,894 to 4,632 s each on 4 vCPUs (AMD EPYC).", "a learned potential's quench of 6 small cells in LAMMPS (82 atoms): 246 s on 4 vCPUs (AMD EPYC).", "r²SCAN relaxation, 6 runs (82 atoms): 25 to 73 s each on 16 vCPUs (AMD EPYC, Intel Xeon).", "r²SCAN single point, 6 runs (82 atoms): 8 to 16 s each on 16 vCPUs (Intel Xeon).", "HSE06 single point, 6 runs (82 atoms): 26 to 38 s each on 16 vCPUs (Intel Xeon)."]}